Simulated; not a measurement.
{"formula": "FrPaS3", "space_group": "Pm-3m", "property": "effective masses", "method": {"name": "r²SCAN+rVV10 without spin–orbit coupling or phonons, as the bare bands' conductivity masses, averaged over each edge's carriers at 300 K", "program": "The DFT code and BoltzTraP2 26.3.1"}, "notes": ["The distance to the next band is the least at one k-point, among the states within 0.1 eV of the edge.", "In reality an actinide's 5f bands are much changed by spin–orbit coupling and by correlation, which are left out, so the figures for any edge that is made of them are only a rough guide.", "The remaining notes are on the crystal's structure and ground state.", "Nearly all the compounds of Fr from which the hull is built are copies of like elements' compounds, so a missing competing phase is likelier than usual.", "Few compounds of Pa have been made, so a missing competing phase is likelier than usual.", "The gap in r²SCAN+rVV10 is typically 20 to 30% too narrow, by our tests.", "With spin–orbit coupling a gap in r²SCAN+rVV10 is usually too narrow, so it needn't be nearer the real one than the gap without."], "caution": "Some of these results are doubtful; see the notes after them.", "values": {"electron_mass_mₑ": 4.1, "electron_density_of_states_mass_mₑ": 7.8, "effective_density_of_conduction_states_at_300_K_per_cm3": 5.5e+20, "conduction_bottom_at": "R", "distance_to_the_next_conduction_band_eV": 0.0, "hole_mass_mₑ": 0.67, "hole_density_of_states_mass_mₑ": 3.5, "effective_density_of_valence_states_at_300_K_per_cm3": 1.7e+20, "valence_top_at": "R", "distance_to_the_next_valence_band_eV": 0.0}, "structure": {"cell": {"a": 5.285}, "sites": [["Fr", "1a", 0, 0, 0], ["Pa", "1b", 0.5, 0.5, 0.5], ["S", "3c", 0, 0.5, 0.5]], "relaxed_in": "r²SCAN+rVV10", "starting_structure": "a guess, made by putting other elements into another crystal's structure, with its cell estimated from like compounds, by learned potentials and a fit to DFT's volumes"}, "ground_state": {"method": "r²SCAN+rVV10", "program": "dft", "energy_above_hull_meV_per_atom": 0, "magnetic_order": "none"}, "notes_on_the_results": {"notes": ["Three bands meet at the conduction bottom, to within 5 meV.", "Three bands meet at the valence top, to within 5 meV."], "on_the_method": {"known_error": "We have no test on bands as narrow as its electrons', whose masses depend strongly on the functional, and whose real carriers often hop as small polarons."}}, "run_times": {"this_property": ["r²SCAN+rVV10 single point with band energies, 4 runs (5 atoms, 54 k-points): from 9 s (bands at 1 k-point) to 21 s (bands at 129 k-points) on 4 vCPUs (Intel Xeon), summing to 60 s.", "r²SCAN+rVV10 single point with band energies, 3 runs (5 atoms, 54 k-points): from 8 s (bands at 221 k-points) to 12 s (bands at 320 k-points) on 16 vCPUs (Intel Xeon), summing to 31 s.", "BoltzTraP2, band interpolation and Boltzmann transport (5 atoms, 10 bands, 476 irreducible k-points): 23 s on 4 vCPUs (AMD EPYC).", "Together these used 14 vCPU-minutes."]}}